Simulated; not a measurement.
{"formula": "Sr3MgPdO6", "space_group": "R-3c", "property": "Bader charges", "method": {"name": "r²SCAN, with Bader's analysis of the density", "program": "our DFT code", "known_error": "In our tests on over 100 crystals, our DFT code's and VASP's mean charges of an element differed by 0.01 e in the median, and by about 0.3 e at most, in perchlorates, where our DFT code's match a calculation with all the electrons."}, "notes": ["A Bader charge is not an oxidation state: in a salt it's usually smaller, and in an alloy it also counts how the atoms share the space.", "Our own script averages the atoms' charges, and gives any maximum of the density on a bond between two like atoms of a non-metal or metalloid to those atoms.", "The remaining notes are on the crystal's structure and ground state.", "In our tests on compounds of Rh, Ir, Pd, Pt or Au with oxygen or a halogen, the gap in r²SCAN was typically 30 to 50% narrower than HSE06's, which may itself be too wide."], "values": {"mean_charges_e": {"Sr": 1.59, "Mg": 1.74, "Pd": 1.35, "O": -1.31}, "mean_basin_volumes_Å3": {"Sr": 15.9, "Mg": 5.1, "Pd": 10.5, "O": 14.0}}, "structure": {"cell": {"a": 9.635, "c": 11.014}, "sites": [["Sr", "18e", 0.3667, 0, 0.25], ["Mg", "6a", 0, 0, 0.25], ["Pd", "6b", 0, 0, 0], ["O", "36f", 0.0218, 0.1726, 0.3851]], "relaxed_in": "r²SCAN", "starting_structure": "a guess, made by putting other elements into another crystal's structure, and relaxing or resizing it with learned potentials"}, "ground_state": {"method": "r²SCAN", "program": "our DFT code", "energy_above_hull_meV_per_atom": 0, "magnetic_order": "none"}, "run_times": {"this_property": ["Our DFT code, r²SCAN single point with Bader charges (22 atoms, 128 k-points): 19 s on 4 vCPUs (AMD EPYC)."]}}